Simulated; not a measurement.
{"material": "Fd-3m MgAl₂O₄(110) on Pbam Bi₂Al₄O₉(100)", "family": "junctions of semiconductors and insulators", "design": {"substrate": "Bi2Al4O9", "film": "MgAl2O4", "fit": 1}, "method": "One abrupt interface between two stoichiometric slabs in vacuum, at 0 K, with the film strained to the substrate. Indices are on the axes of each space group's standard setting. Each crystal was relaxed beforehand in r²SCAN+rVV10 in VASP. The learned potential PET-MAD ranked its faces and endings, and with D3 chose the arrangement, and but for magnetic metals and some other magnets set the film's thinning and inner displacements and each slab's far face, which DFT holds as they are. r²SCAN+rVV10 in our DFT code (PAW, 480 eV, dipole correction) relaxed up to 6 Å on each side of the interface, and the same atoms of each slab alone, for up to three pairs of endings. The values are those of the pair with the highest work of separation less the cost of its two cuts, which is the potential's less what the bare slabs gain in DFT. Band edges are those of the unstrained bulk crystals in HSE06, plus any spin–orbit shift from r²SCAN in VASP, lined up by the atoms' potentials in each slab's middle, and followed to the interface along any field there.", "check_against_measurements": {"summary": "The valence offsets were compared with published measurements on 103 pairs, whatever face was measured, and the conduction offsets on 40, many of them derived from measured gaps. They were 0.91 and 0.93 eV off (root mean square). Half of the valence offsets were within 0.38 eV, but 19 missed by over 1 eV, and the worst by 3.9 eV. Sorted afterwards, those with a face that is said to be made neutral by a partly filled plane, or with a warning of a field, did no better than predicting no change, and those with a gap of over 6 eV were about 1.2 eV off. The work and the dipole are unchecked. About a fifth of the library was added after this comparison: most of its magnets, ordered alloys and semimetals, every crystal of over 24 atoms, and those with Pr, Nd or a noble gas.", "properties": {"valence offset": {"bar": "missed, with a mean error in a change of 0.92 eV, against a bar of 0.35 and 1.76 for predicting no change", "least_change_taken_as_resolved": "0.95 eV"}, "conduction offset": {"bar": "missed, with a mean error in a change of 0.70 eV, against a bar of 0.35 and 1.42 for predicting no change", "least_change_taken_as_resolved": "0.95 eV"}}}, "known_limit": "Our DFT code often warns that a k-mesh, which is shifted off Γ, lacks the crystal's symmetry. For 107 bulk crystals with that warning, the HSE06 gaps were within 0.1 eV of VASP's. Its effect on the slabs is untested.", "warnings": ["Only those faces of Bi₂Al₄O₉ that have small cells were tried, so it may have one of lower energy.", "Nothing tests how far the two crystals would react in time, or whether this interface could be grown. Other faces, endings or oxygen contents can give very different values."], "caution": "Some of these results are doubtful; see the notes after them.", "substrate": {"formula": "Bi2Al4O9", "space_group": "Pbam", "lattice_lengths_A": [7.695, 8.102, 5.677], "face": "(100)", "cells_in_the_ending": 1, "outer_planes_before_relaxing": "Bi, AlO₄ at 1.5 Å, Al₂O at 2.6 Å", "on_the_relaxed_bare_face": "each element's outermost atom lies at a depth of 0.0 Å for Bi, 1.2 Å for O and 2.1 Å for Al", "hse06_gap_eV": 3.86, "r2scan_rvv10_gap_without_spin_orbit_coupling_eV": 3.17, "spin_orbit_coupling_included": true, "bare_ionisation_energy_eV": 5.77, "bare_electron_affinity_eV": 1.91}, "film": {"formula": "MgAl2O4", "space_group": "Fd-3m", "lattice_lengths_A": [8.062, 8.062, 8.062], "face": "(110)", "cells_in_the_ending": 1, "outer_planes_before_relaxing": "AlO, O at 0.3 Å, Mg₂Al₂O₄ at 1.6 Å, Al₂O₂ at 2.9 Å (the cut goes through a plane of Al₂O₂, and leaves it partly filled, with AlO)", "on_the_relaxed_bare_face": "each element's outermost atom lies at a depth of 0.0 Å for O, 0.3 Å for Al and 1.2 Å for Mg", "note": "The lattice lengths are the unstrained crystal's, and the bare levels the strained film's.", "hse06_gap_eV": 7.27, "r2scan_rvv10_gap_without_spin_orbit_coupling_eV": 6.22, "spin_orbit_coupling_included": false, "bare_ionisation_energy_eV": 7.98, "bare_electron_affinity_eV": 0.71}, "fit": "1 cell of MgAl₂O₄(110) on 1 of Bi₂Al₄O₉(100), with [1-10] along [001], in 46.0 Å² and 173 atoms; the film is strained by +0.5% and −0.4% in the plane and −0.1% along its normal", "values": {"valence_offset_eV": -1.37, "conduction_offset_eV": 2.04, "work_of_separation_J_per_m2": 1.29, "shortest_distance_across_A": 1.76, "interface_dipole_eV": 0.84, "alignment": "straddling (type I), with the lower conduction edge in Bi₂Al₄O₉ and the higher valence edge in Bi₂Al₄O₉"}, "standard_errors": {}, "definitions": {"valence_offset_eV": "The film's valence edge less the substrate's.", "conduction_offset_eV": "The film's conduction edge less the substrate's.", "work_of_separation_J_per_m2": "The energy to part the interface into two relaxed slabs, with the film still strained.", "shortest_distance_across_A": "The shortest distance between an atom of the substrate and one of the film.", "interface_dipole_eV": "How far joining raises the film's levels against the substrate's, from where a common vacuum level puts them."}, "search": ["the learned potential PET-MAD, with D3's dispersion, relaxed 32 placings, and has a work of separation of 1.32 J/m² for this one", "Bi₂Al₄O₉ ends, before relaxing and in one cell of its face, in Bi, AlO₄ at 1.5 Å, Al₂O at 2.6 Å", "MgAl₂O₄ ends, before relaxing and in one cell of its face, in AlO, O at 0.3 Å, Mg₂Al₂O₄ at 1.6 Å, Al₂O₂ at 2.9 Å (the cut goes through a plane of Al₂O₂, and leaves it partly filled, with AlO)"], "other_endings": [], "bonding": "shortest distance across 1.76 Å (O–Al, the film's atom first); contacts within 1.17 times their covalent radii and 0.7 Å of both atoms' shortest: O–Al 2.2 per nm² at 1.76 Å, Al–O 6.5 per nm² at 1.79–1.92 Å, O–Bi 4.3 per nm² at 2.41–2.43 Å", "structure": {"cell_A": [[5.677, 0.0, 0.0], [0.0, 8.102, 0.0], [0.0, 0.0, 53.76]], "symbols": "Bi Al O O O O Al Al O O O O O Al Bi Bi Al O O O O Al Al O O O O O Al Bi Bi Al O O O O Al Al O O O O O Al Bi Bi Al O O O O Al Al O O O O O Al Bi Bi Al O O O O Al Al O O O O O Al Bi O Al O Mg Mg Al Al O O O O O O Al Al O O Mg Mg Al Al O O O O O O Al Al O O Mg Mg Al Al O O O O O O Al Al O O Mg Mg Al Al O O O O O O Al Al O O Mg Mg Al Al O O O O O O Al Al O O Mg Mg Al Al O O O O O O Al Al O O Mg Mg Al Al O O O O O Al O", "substrate_atoms": 75, "positions_from_the_learned_potential_A": [[0.0, 1.06, 6.57], [2.84, 2.26, 8.67], [0.0, 7.5, 7.79], [2.84, 7.45, 7.99], [1.37, 1.79, 7.9], [4.3, 1.78, 7.9], [4.24, 7.83, 8.95], [1.44, 7.83, 8.95], [2.84, 3.84, 9.29], [4.23, 6.4, 10.09], [1.45, 6.4, 10.09], [2.83, 0.95, 9.99], [5.68, 0.48, 10.02], [2.84, 5.3, 10.22], [5.68, 2.69, 10.34], [5.68, 6.75, 11.62], [2.84, 1.32, 11.76], [0.0, 4.59, 11.81], [2.84, 4.76, 11.89], [4.27, 2.36, 11.94], [1.41, 2.36, 11.94], [1.48, 4.05, 12.91], [4.2, 4.05, 12.91], [2.84, 0.0, 12.91], [1.42, 5.72, 13.88], [4.26, 5.72, 13.88], [2.84, 3.34, 13.96], [0.0, 3.5, 14.01], [2.84, 6.79, 14.05], [0.0, 1.34, 14.19], [0.0, 5.39, 15.47], [2.84, 2.74, 15.61], [0.0, 7.55, 15.65], [2.84, 7.4, 15.7], [1.42, 1.67, 15.78], [4.26, 1.67, 15.78], [4.2, 0.0, 16.75], [1.48, 0.0, 16.75], [2.84, 4.05, 16.75], [4.26, 6.43, 17.73], [1.42, 6.43, 17.73], [2.84, 0.71, 17.81], [0.0, 0.55, 17.86], [2.84, 5.36, 17.9], [0.0, 2.71, 18.04], [0.0, 6.76, 19.32], [2.84, 1.31, 19.46], [0.0, 4.61, 19.5], [2.84, 4.76, 19.54], [4.26, 2.38, 19.63], [1.42, 2.38, 19.63], [1.48, 4.05, 20.6], [4.2, 4.05, 20.6], [2.84, 0.0, 20.6], [1.4, 5.73, 21.61], [4.27, 5.74, 21.59], [2.84, 3.3, 21.62], [5.67, 3.51, 21.73], [2.83, 6.78, 21.72], [0.08, 1.35, 21.97], [5.62, 5.32, 23.2], [2.92, 2.75, 23.29], [0.07, 7.68, 23.68], [2.9, 7.44, 23.36], [1.48, 1.71, 23.53], [4.31, 1.65, 23.48], [4.17, 0.02, 24.44], [1.64, 0.01, 24.45], [3.15, 4.26, 24.1], [4.27, 6.47, 25.42], [1.57, 6.43, 25.39], [2.9, 0.95, 25.48], [0.09, 7.83, 27.47], [2.94, 5.26, 25.48], [0.09, 5.81, 26.88], [3.77, 3.35, 47.19], [3.08, 1.8, 46.86], [3.0, 8.1, 46.99], [3.03, 4.8, 46.0], [5.54, 2.93, 45.94], [1.65, 7.78, 45.71], [4.23, 7.78, 45.57], [4.28, 1.53, 45.53], [4.44, 6.04, 45.68], [1.56, 1.78, 45.92], [1.48, 5.99, 45.78], [2.85, 8.05, 44.37], [0.15, 7.8, 44.65], [0.14, 5.81, 44.5], [2.93, 1.84, 44.23], [2.94, 3.71, 44.25], [0.09, 3.93, 44.27], [0.09, 0.79, 42.99], [2.92, 6.81, 42.89], [4.35, 3.88, 42.96], [1.5, 3.86, 42.97], [1.34, 5.74, 42.96], [1.63, 1.95, 42.93], [4.52, 5.76, 42.94], [4.2, 1.94, 42.89], [0.08, 3.97, 41.68], [2.92, 3.73, 41.68], [2.92, 1.83, 41.53], [0.08, 5.88, 41.53], [0.08, 7.78, 41.38], [2.92, 8.02, 41.38], [2.92, 4.86, 40.11], [0.08, 2.84, 40.11], [1.5, 7.9, 40.11], [4.34, 7.9, 40.11], [4.19, 1.71, 40.11], [4.49, 5.99, 40.11], [1.65, 1.71, 40.11], [1.36, 5.99, 40.11], [2.92, 8.02, 38.83], [0.08, 7.79, 38.83], [0.08, 5.88, 38.68], [2.92, 1.83, 38.68], [2.92, 3.73, 38.53], [0.08, 3.97, 38.53], [0.08, 0.81, 37.26], [2.92, 6.89, 37.26], [4.34, 3.85, 37.26], [1.5, 3.85, 37.26], [1.35, 5.76, 37.26], [1.65, 1.94, 37.26], [4.49, 5.76, 37.26], [4.19, 1.94, 37.26], [0.08, 3.97, 35.98], [2.92, 3.73, 35.98], [2.92, 1.83, 35.83], [0.08, 5.88, 35.83], [0.08, 7.78, 35.69], [2.92, 8.02, 35.68], [2.92, 4.86, 34.41], [0.08, 2.84, 34.41], [1.5, 7.9, 34.41], [4.34, 7.9, 34.41], [4.19, 1.71, 34.41], [4.49, 5.99, 34.41], [1.65, 1.71, 34.41], [1.36, 5.99, 34.41], [2.92, 8.02, 33.14], [0.08, 7.79, 33.14], [0.08, 5.88, 32.99], [2.92, 1.83, 32.99], [2.92, 3.73, 32.84], [0.08, 3.97, 32.84], [0.08, 0.83, 31.6], [2.92, 6.89, 31.54], [4.34, 3.86, 31.57], [1.51, 3.86, 31.57], [1.35, 5.76, 31.6], [1.64, 1.97, 31.54], [4.49, 5.76, 31.6], [4.2, 1.97, 31.54], [0.08, 3.95, 30.28], [2.92, 3.74, 30.26], [2.92, 1.87, 30.11], [0.08, 5.88, 30.17], [0.08, 7.86, 30.01], [2.92, 0.03, 30.07], [2.91, 4.86, 28.66], [0.08, 2.74, 28.81], [1.5, 7.84, 28.76], [4.34, 7.83, 28.75], [4.17, 1.77, 28.53], [4.44, 5.99, 28.9], [1.67, 1.76, 28.54], [1.39, 5.99, 28.9], [2.92, 7.81, 27.64], [2.91, 1.45, 27.21], [2.86, 4.16, 26.87]], "relaxed_positions_A": [[0.0, 1.06, 6.57], [2.84, 2.26, 8.67], [0.0, 7.5, 7.79], [2.84, 7.45, 7.99], [1.37, 1.79, 7.9], [4.3, 1.78, 7.9], [4.24, 7.83, 8.95], [1.44, 7.83, 8.95], [2.84, 3.84, 9.29], [4.23, 6.4, 10.09], [1.45, 6.4, 10.09], [2.83, 0.95, 9.99], [5.68, 0.48, 10.02], [2.84, 5.3, 10.22], [5.68, 2.69, 10.34], [5.68, 6.75, 11.62], [2.84, 1.32, 11.76], [0.0, 4.59, 11.81], [2.84, 4.76, 11.89], [4.27, 2.36, 11.94], [1.41, 2.36, 11.94], [1.48, 4.05, 12.91], [4.2, 4.05, 12.91], [2.84, 0.0, 12.91], [1.42, 5.72, 13.88], [4.26, 5.72, 13.88], [2.84, 3.34, 13.96], [0.0, 3.5, 14.01], [2.84, 6.79, 14.05], [0.0, 1.34, 14.19], [0.0, 5.39, 15.47], [2.84, 2.74, 15.61], [0.0, 7.55, 15.65], [2.84, 7.4, 15.7], [1.42, 1.67, 15.78], [4.26, 1.67, 15.78], [4.2, 0.0, 16.75], [1.48, 0.0, 16.75], [2.84, 4.05, 16.75], [4.26, 6.43, 17.73], [1.42, 6.43, 17.73], [2.84, 0.71, 17.81], [0.0, 0.55, 17.86], [2.84, 5.36, 17.9], [0.0, 2.71, 18.04], [0.0, 6.76, 19.32], [2.84, 1.31, 19.46], [0.0, 4.61, 19.5], [2.84, 4.76, 19.54], [4.26, 2.38, 19.63], [1.42, 2.38, 19.63], [1.48, 4.05, 20.6], [4.2, 4.05, 20.6], [2.84, 0.0, 20.6], [1.4, 5.74, 21.6], [4.28, 5.75, 21.58], [2.84, 3.3, 21.62], [5.67, 3.51, 21.74], [2.83, 6.78, 21.72], [0.08, 1.36, 21.98], [5.62, 5.33, 23.2], [2.92, 2.76, 23.3], [0.07, 7.68, 23.65], [2.9, 7.45, 23.35], [1.48, 1.72, 23.54], [4.31, 1.67, 23.5], [4.17, 0.02, 24.43], [1.64, 0.01, 24.44], [3.16, 4.28, 24.08], [4.28, 6.49, 25.4], [1.56, 6.44, 25.37], [2.9, 0.95, 25.49], [0.09, 7.82, 27.48], [2.94, 5.29, 25.47], [0.1, 5.81, 26.88], [3.76, 3.34, 47.21], [3.08, 1.79, 46.88], [2.99, 8.09, 47.01], [3.02, 4.79, 46.02], [5.53, 2.92, 45.96], [1.64, 7.76, 45.74], [4.23, 7.77, 45.59], [4.28, 1.52, 45.55], [4.44, 6.03, 45.7], [1.56, 1.76, 45.94], [1.48, 5.98, 45.81], [2.85, 8.04, 44.39], [0.15, 7.78, 44.67], [0.14, 5.8, 44.52], [2.93, 1.83, 44.25], [2.93, 3.7, 44.28], [0.08, 3.92, 44.3], [0.08, 0.78, 43.01], [2.91, 6.79, 42.91], [4.34, 3.86, 42.98], [1.5, 3.85, 42.99], [1.34, 5.73, 42.98], [1.63, 1.94, 42.96], [4.51, 5.75, 42.96], [4.2, 1.93, 42.91], [0.08, 3.96, 41.7], [2.92, 3.72, 41.7], [2.92, 1.81, 41.55], [0.08, 5.86, 41.55], [0.08, 7.77, 41.4], [2.92, 8.01, 41.4], [2.92, 4.85, 40.13], [0.08, 2.83, 40.13], [1.5, 7.89, 40.13], [4.34, 7.89, 40.13], [4.19, 1.7, 40.13], [4.49, 5.98, 40.13], [1.64, 1.7, 40.13], [1.35, 5.98, 40.13], [2.92, 8.01, 38.85], [0.08, 7.77, 38.85], [0.08, 5.87, 38.7], [2.92, 1.81, 38.7], [2.92, 3.72, 38.56], [0.08, 3.96, 38.55], [0.08, 0.8, 37.28], [2.92, 6.88, 37.28], [4.34, 3.84, 37.28], [1.5, 3.84, 37.28], [1.35, 5.75, 37.28], [1.65, 1.93, 37.28], [4.48, 5.75, 37.28], [4.19, 1.93, 37.28], [0.08, 3.96, 36.01], [2.92, 3.72, 36.01], [2.92, 1.81, 35.86], [0.08, 5.86, 35.86], [0.08, 7.77, 35.71], [2.92, 8.01, 35.71], [2.92, 4.85, 34.43], [0.08, 2.83, 34.43], [1.5, 7.89, 34.43], [4.34, 7.89, 34.43], [4.19, 1.7, 34.43], [4.49, 5.98, 34.43], [1.64, 1.7, 34.43], [1.35, 5.98, 34.43], [2.92, 8.01, 33.16], [0.08, 7.77, 33.16], [0.08, 5.87, 33.01], [2.92, 1.81, 33.01], [2.92, 3.72, 32.86], [0.08, 3.96, 32.86], [0.08, 0.82, 31.62], [2.92, 6.89, 31.56], [4.33, 3.85, 31.58], [1.5, 3.85, 31.58], [1.35, 5.75, 31.61], [1.64, 1.95, 31.55], [4.49, 5.75, 31.61], [4.2, 1.96, 31.55], [0.08, 3.93, 30.3], [2.92, 3.73, 30.27], [2.92, 1.86, 30.12], [0.08, 5.86, 30.19], [0.08, 7.85, 30.02], [2.92, 0.02, 30.08], [2.91, 4.85, 28.66], [0.08, 2.73, 28.81], [1.5, 7.82, 28.77], [4.33, 7.81, 28.77], [4.17, 1.75, 28.53], [4.45, 5.97, 28.91], [1.67, 1.74, 28.55], [1.39, 5.98, 28.91], [2.92, 7.78, 27.65], [2.91, 1.4, 27.22], [2.85, 4.21, 26.86]], "largest_force_eV_per_A": 0.075}, "notes_on_the_results": {"warnings": ["MgAl₂O₄'s bare levels, and so the dipole, are those of its partly filled plane, and may be far from a real surface's. So may the line-up, where the crystals hardly bond.", "The joined cell has rearranged, moving an atom of O in Bi₂Al₄O₉ by 2.1 Å, and another search could end elsewhere.", "The crystals have begun to react or mix, and the values include that. These atoms have lost at least half of their shortest bonds to their own crystal, and are bonded to the other: 1 O of Bi₂Al₄O₉ (from Al to Al) and 1 O of MgAl₂O₄ (from Al to Al)."]}, "run_times": ["structure search with the learned potential PET-MAD and D3 (173 atoms): 695 s on 16 vCPUs (AMD EPYC).", "r²SCAN+rVV10 potentials and edges of a bulk crystal in our DFT code, 2 runs (14 to 30 atoms): 4 to 7 s each on 16 vCPUs (AMD EPYC).", "HSE06 band edges of a bulk crystal in our DFT code (30 atoms): 16 s on 60 vCPUs (AMD EPYC).", "HSE06 band edges of a bulk crystal in our DFT code (14 atoms): 11 s on 16 vCPUs (Intel Xeon).", "r²SCAN+rVV10 relaxation of a slab in our DFT code, 3 runs (75 to 173 atoms): 56 to 145 s each on 16 vCPUs (AMD EPYC).", "r²SCAN+rVV10 single point of a slab in our DFT code, 3 runs (75 to 173 atoms): 40 to 232 s each on 16 vCPUs (AMD EPYC, Intel Xeon)."]}